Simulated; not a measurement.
{"material": "I4/mmm TiAl₃(101) on P6₃/mmc LiNbO₂(0001)", "family": "metals on semiconductors and insulators", "design": {"substrate": "LiNbO2", "film": "TiAl3", "fit": 1}, "method": "One abrupt interface between two stoichiometric slabs in vacuum, at 0 K, with the film strained to the substrate. Indices are on the axes of each space group's standard setting. Each crystal was relaxed beforehand in r²SCAN+rVV10 in VASP. The learned potential PET-MAD ranked its faces and endings, and with D3 chose the arrangement, and but for magnetic metals and some other magnets set the film's thinning and inner displacements and each slab's far face, which DFT holds as they are. r²SCAN+rVV10 in our DFT code (PAW, 480 eV, dipole correction) relaxed up to 6 Å on each side of the interface, and the same atoms of each slab alone, for up to three pairs of endings. The values are those of the pair with the highest work of separation less the cost of its two cuts, which is the potential's less what the bare slabs gain in DFT. Band edges are those of the unstrained bulk crystals in HSE06, plus any spin–orbit shift from r²SCAN in VASP, lined up by the atoms' potentials in each slab's middle, and followed to the interface along any field there.", "check_against_measurements": {"summary": "The barriers were compared with published measurements on 249 pairs, whatever face was measured and with a pair's two barriers related by its measured gap, and were 0.45 eV off for electrons and 0.53 for holes (root mean square), with the largest misses on wide gaps. Their differences between two substrates under one metal beat predicting none, though for electrons only narrowly without the gaps of over 5 eV, but those between two metals on one substrate didn't: they were 0.44 eV off against 0.38, though 70% of those measured at 0.2 eV or more had the right sign. The works were compared with those of 62 pairs, mostly from liquid drops on ceramics or glass and then raised by 28% (the median by which the solid metals' calculated surface energies exceed their liquids' measured surface tensions), and were 0.76 J/m² too high on average, most of all on nitrides, SiC and diamond, and their differences were worse than predicting none (1.04 against 0.54 J/m²). The dipole is unchecked. Where two metals' barriers were calculated to differ by 0.65 eV or more, the measured difference was typically a third of that, so a ranking of metals is the calculation's, and may not hold in real contacts. The 25 electron barriers that were calculated at 0.6 eV or less, with 1.5 eV or more for holes, were 0.5 eV too low on average. About a fifth of the library was added after this comparison: most of its magnets, ordered alloys and semimetals, every crystal of over 24 atoms, and those with Pr, Nd or a noble gas. Eleven electron barriers with those metals, seven of them Cr's, were then 0.77 eV off, or 0.43 without Cr on BN, which was 2.2 eV too low. Three more were stopped unfinished.", "properties": {"electron barrier": {"bar": "missed, with an error in a change of substrate of 0.63 eV, against a bar of 0.40 and 1.31 for predicting no change", "least_change_taken_as_resolved": "0.65 eV"}, "hole barrier": {"bar": "missed, with an error in a change of substrate of 0.80 eV, against a bar of 0.40 and 1.71 for predicting no change", "least_change_taken_as_resolved": "0.8 eV"}}, "failed": {"a barrier's change between two metals on one substrate": "an error of 0.44 eV, against a bar of 0.40 and 0.38 for predicting no change", "work of separation": "an error in a change of 1.04 J/m², against a bar of 0.45 and 0.54 for predicting no change"}}, "known_limit": "Against measurements of liquid metals on crystals with a gap, this method's works of separation did worse than predicting no change. They are those of ideal, clean faces, and can be many times the measured ones, above all on diamond, SiC and nitrides.", "warnings": ["Nothing tests how far the two crystals would react in time, or whether this interface could be grown. Other faces, endings or oxygen contents can give very different values."], "caution": "Some of these results are doubtful; see the notes after them.", "substrate": {"formula": "LiNbO2", "space_group": "P6_3/mmc", "lattice_lengths_A": [2.896, 2.896, 10.366], "face": "(0001)", "cells_in_the_ending": 2, "outer_planes_before_relaxing": "Li, O₂ at 1.3 Å, Nb₂ at 2.6 Å", "on_the_relaxed_bare_face": "each element's outermost atom lies at a depth of 0.0 Å for Li, 0.9 Å for O and 2.2 Å for Nb", "hse06_gap_eV": 2.36, "r2scan_rvv10_gap_without_spin_orbit_coupling_eV": 1.85, "spin_orbit_coupling_included": true, "bare_ionisation_energy_eV": 1.73, "bare_electron_affinity_eV": -0.63}, "film": {"formula": "TiAl3", "space_group": "I4/mmm", "lattice_lengths_A": [3.816, 3.816, 8.548], "face": "(101)", "cells_in_the_ending": 1, "outer_planes_before_relaxing": "Al, Ti at 0.9 Å, Al at 1.7 Å, Al at 2.6 Å", "on_the_relaxed_bare_face": "each element's outermost atom lies at a depth of 0.0 Å for Al and 0.8 Å for Ti", "note": "The lattice lengths are the unstrained crystal's, and the bare levels the strained film's.", "bare_work_function_eV": 4.45}, "fit": "4 cells of TiAl₃(101) on 10 of LiNbO₂(0001), with [13-1] along [4-510], in 72.6 Å² and 224 atoms; the film is strained by +3.8% and −2.1% in the plane and −0.2% along its normal", "values": {"electron_barrier_eV": 2.18, "hole_barrier_eV": 0.18, "work_of_separation_J_per_m2": 0.71, "shortest_distance_across_A": 2.8, "interface_dipole_eV": 2.9}, "standard_errors": {"electron_barrier_eV": 0.2, "hole_barrier_eV": 0.2, "interface_dipole_eV": 0.2}, "definitions": {"electron_barrier_eV": "The substrate's conduction edge less the Fermi level.", "hole_barrier_eV": "The Fermi level less the substrate's valence edge.", "work_of_separation_J_per_m2": "The energy to part the interface into two relaxed slabs, with the film still strained.", "shortest_distance_across_A": "The shortest distance between an atom of the substrate and one of the film.", "interface_dipole_eV": "How far joining raises the film's levels against the substrate's, from where a common vacuum level puts them.", "standard_errors": "Rough allowances for tied endings, a field in a slab, charge in r²SCAN's bands or a semimetal's gap on the k-mesh. They aren't statistical, and leave out the method's own error."}, "search": ["the learned potential PET-MAD, with D3's dispersion, relaxed 32 placings of 2 pairs of endings, and has a work of separation of 0.92 J/m² for this one", "LiNbO₂(0001) is made neutral by a partly filled outer plane, and ends, before relaxing and in 2 cells of its face, in Li, O₂ at 1.3 Å, Nb₂ at 2.6 Å", "TiAl₃ ends, before relaxing and in one cell of its face, in Al, Ti at 0.9 Å, Al at 1.7 Å, Al at 2.6 Å"], "other_endings": ["in the same DFT with TiAl₃ ending in Al, Al at 0.9 Å, Ti at 1.7 Å, Al at 2.6 Å, which ranks 0.05 J/m² behind: electron barrier 2.18 eV, hole barrier 0.18 eV, dipole +2.55 eV and work of separation 0.68 J/m², with a bare work function of 4.10 eV for TiAl₃ and Al–Li nearest across (its joined cell's furthest atom, of Li, moved 1.70 Å; less sure, for charge in r²SCAN's own bands, states deep in a bare slab's gap and a rearranged joined cell)"], "bonding": "shortest distance across 2.80 Å (Al–Li, the film's atom first); contacts within 1.17 times their covalent radii and 0.7 Å of both atoms' shortest: Al–Li 5.5 per nm² at 2.80–2.82 Å, Ti–Li 1.4 per nm² at 3.26 Å", "structure": {"cell_A": [[-1.448, -7.524, 0.0], [8.688, -5.016, 0.0], [0.0, 0.0, 50.4]], "symbols": "Li O O Nb Nb O O Li Li O O Nb Nb O O Li Li O O Nb Nb O O Li Li O O Nb Nb O O Li Li O O Nb Nb O O Li Li O O Nb Nb O O Li Li O O Nb Nb O O Li Li O O Nb Nb O O Li Li O O Nb Nb O O Li Li O O Nb Nb O O Li Li O O Nb Nb O O Li Li O O Nb Nb O O Li Li O O Nb Nb O O Li Li O O Nb Nb O O Li Li O O Nb Nb O O Li Li O O Nb Nb O O Li Li O O Nb Nb O O Li Li O O Nb Nb O O Li Li O O Nb Nb O O Li Li O O Nb Nb O O Li Al Al Ti Al Al Al Ti Al Al Al Ti Al Al Al Ti Al Al Al Ti Al Al Al Ti Al Al Al Ti Al Al Al Ti Al Al Al Ti Al Al Al Ti Al Al Al Ti Al Al Al Ti Al Al Al Ti Al Al Al Ti Al Al Al Ti Al Al Al Ti Al", "substrate_atoms": 160, "positions_from_the_learned_potential_A": [[5.84, -10.01, 7.65], [4.37, -9.18, 8.48], [4.33, -4.19, 8.55], [2.89, -8.37, 9.8], [2.91, -3.34, 9.87], [4.33, -9.2, 11.14], [4.36, -4.17, 11.18], [5.79, -10.04, 12.42], [2.91, -10.03, 12.41], [2.9, -8.36, 13.68], [2.9, -3.34, 13.68], [4.34, -9.2, 15.0], [4.34, -4.18, 15.0], [2.9, -8.36, 16.33], [2.9, -3.34, 16.33], [5.79, -10.03, 17.6], [4.34, -2.51, 17.6], [4.34, -9.2, 18.86], [4.34, -4.18, 18.86], [2.9, -8.36, 20.19], [2.9, -3.34, 20.19], [4.34, -9.2, 21.51], [4.34, -4.18, 21.51], [5.79, -10.03, 22.79], [2.9, -10.03, 22.78], [2.91, -8.34, 24.04], [2.88, -3.35, 24.02], [4.35, -9.18, 25.37], [4.34, -4.18, 25.34], [2.86, -8.36, 26.65], [2.93, -3.31, 26.61], [2.94, -9.96, 27.74], [4.39, -7.5, 7.65], [2.93, -6.67, 8.48], [2.88, -1.68, 8.55], [1.44, -5.86, 9.8], [0.01, -8.36, 9.87], [2.88, -6.7, 11.14], [1.46, -9.19, 11.18], [4.34, -7.53, 12.42], [1.46, -7.52, 12.41], [1.45, -5.85, 13.68], [1.45, -0.84, 13.68], [2.9, -6.69, 15.0], [1.45, -9.2, 15.0], [1.45, -5.85, 16.33], [1.45, -0.84, 16.33], [4.34, -7.52, 17.6], [1.45, -7.52, 17.6], [2.9, -6.69, 18.86], [1.45, -9.2, 18.86], [1.45, -5.85, 20.19], [1.45, -0.84, 20.19], [2.9, -6.69, 21.51], [1.45, -9.2, 21.51], [4.33, -7.52, 22.79], [1.45, -7.52, 22.79], [1.46, -5.83, 24.05], [1.43, -0.84, 24.01], [2.91, -6.67, 25.38], [2.89, -1.67, 25.32], [1.41, -5.86, 26.66], [0.02, -8.34, 26.6], [1.41, -7.59, 27.73], [2.94, -4.99, 7.65], [1.48, -4.16, 8.48], [-0.02, -6.7, 8.55], [-0.01, -3.35, 9.8], [7.25, -10.86, 9.87], [1.44, -4.19, 11.14], [0.02, -6.68, 11.18], [2.9, -5.02, 12.42], [0.01, -5.01, 12.41], [0.0, -3.34, 13.68], [7.24, -10.87, 13.68], [1.45, -4.18, 15.0], [0.0, -6.69, 15.0], [0.0, -3.34, 16.33], [7.24, -10.87, 16.33], [2.9, -5.02, 17.6], [0.0, -5.02, 17.6], [1.45, -4.18, 18.86], [0.0, -6.69, 18.86], [0.0, -3.34, 20.19], [7.24, -10.87, 20.19], [1.45, -4.18, 21.51], [0.0, -6.69, 21.51], [2.89, -5.01, 22.79], [0.02, -5.0, 22.79], [0.01, -3.33, 24.05], [7.23, -10.87, 24.01], [1.46, -4.16, 25.39], [-0.01, -6.68, 25.33], [-0.04, -3.35, 26.67], [7.26, -10.84, 26.61], [-0.06, -5.01, 27.75], [1.49, -2.49, 7.65], [0.03, -1.66, 8.48], [7.22, -9.21, 8.55], [7.23, -5.86, 9.8], [5.81, -8.36, 9.87], [-0.01, -1.68, 11.14], [7.26, -9.19, 11.18], [1.45, -2.51, 12.42], [7.25, -7.52, 12.41], [7.24, -5.85, 13.68], [5.79, -8.36, 13.68], [0.0, -1.67, 15.0], [7.24, -9.2, 15.0], [7.24, -5.85, 16.33], [5.79, -8.36, 16.33], [1.45, -2.51, 17.6], [7.24, -7.52, 17.6], [0.0, -1.67, 18.86], [7.24, -9.2, 18.86], [7.24, -5.85, 20.19], [5.79, -8.36, 20.19], [0.0, -1.67, 21.51], [7.24, -9.2, 21.51], [1.44, -2.5, 22.79], [7.24, -7.52, 22.79], [7.25, -5.84, 24.04], [5.78, -8.36, 24.01], [0.0, -1.66, 25.39], [7.23, -9.2, 25.33], [7.21, -5.86, 26.65], [5.81, -8.34, 26.61], [7.14, -7.59, 27.78], [-1.4, -7.5, 7.65], [5.82, -11.69, 8.48], [5.77, -6.7, 8.55], [5.78, -3.35, 9.8], [4.36, -5.85, 9.87], [7.23, -4.19, 11.14], [5.81, -6.68, 11.18], [0.0, -0.01, 12.42], [5.8, -5.01, 12.41], [5.79, -3.34, 13.68], [4.34, -5.85, 13.68], [5.79, -11.7, 15.0], [5.79, -6.69, 15.0], [5.79, -3.34, 16.33], [4.34, -5.85, 16.33], [0.0, 0.0, 17.6], [5.79, -5.02, 17.6], [5.79, -11.7, 18.86], [5.79, -6.69, 18.86], [5.79, -3.34, 20.19], [4.34, -5.85, 20.19], [5.79, -11.7, 21.51], [5.79, -6.69, 21.51], [8.68, -5.02, 22.79], [5.8, -5.01, 22.79], [4.36, -10.86, 24.04], [4.33, -5.85, 24.02], [5.8, -11.69, 25.38], [5.78, -6.68, 25.33], [5.77, -3.35, 26.67], [4.38, -5.82, 26.62], [5.82, -4.97, 27.83], [-1.23, -6.83, 42.75], [-0.16, -1.88, 42.02], [2.41, -2.16, 41.18], [-0.72, -7.51, 40.26], [0.49, -2.81, 39.42], [7.48, -5.61, 38.56], [1.44, -0.92, 37.7], [6.99, -11.28, 36.83], [8.2, -6.57, 35.96], [2.17, -1.87, 35.11], [-0.97, -7.21, 34.25], [0.21, -2.53, 33.36], [7.24, -5.33, 32.52], [-0.22, -8.2, 31.63], [2.41, -8.54, 30.78], [7.92, -6.18, 30.02], [3.11, -9.34, 42.75], [4.18, -4.39, 42.02], [6.75, -4.67, 41.18], [3.62, -10.01, 40.26], [4.83, -5.31, 39.42], [3.14, -3.1, 38.56], [5.79, -3.43, 37.7], [2.64, -8.77, 36.83], [3.86, -4.06, 35.96], [6.52, -4.37, 35.12], [3.37, -9.72, 34.25], [4.59, -5.03, 33.38], [2.9, -2.87, 32.52], [4.13, -10.69, 31.59], [6.77, -11.0, 30.76], [3.55, -3.82, 29.99], [1.66, -4.32, 42.75], [1.28, -6.9, 42.02], [3.86, -7.18, 41.18], [2.18, -5.0, 40.26], [1.94, -7.82, 39.42], [0.24, -5.61, 38.56], [2.89, -5.94, 37.7], [1.2, -3.75, 36.83], [0.96, -6.57, 35.96], [3.62, -6.88, 35.11], [1.93, -4.7, 34.26], [1.67, -7.55, 33.37], [-0.0, -5.35, 32.53], [2.7, -5.68, 31.67], [5.3, -6.03, 30.79], [0.75, -6.26, 30.07], [6.01, -6.83, 42.75], [5.63, -9.41, 42.02], [-0.49, -4.67, 41.18], [6.52, -7.51, 40.26], [6.28, -10.33, 39.42], [4.59, -8.12, 38.56], [7.24, -8.45, 37.7], [5.54, -6.26, 36.83], [5.31, -9.08, 35.96], [-0.73, -4.37, 35.11], [6.27, -7.21, 34.25], [6.02, -10.06, 33.36], [4.35, -7.88, 32.51], [7.0, -8.19, 31.58], [0.95, -3.49, 30.78], [4.99, -8.75, 29.92]], "relaxed_positions_A": [[5.84, -10.01, 7.65], [4.37, -9.18, 8.48], [4.33, -4.19, 8.55], [2.89, -8.37, 9.8], [2.91, -3.34, 9.87], [4.33, -9.2, 11.14], [4.36, -4.17, 11.18], [5.79, -10.04, 12.42], [2.91, -10.03, 12.41], [2.9, -8.36, 13.68], [2.9, -3.34, 13.68], [4.34, -9.2, 15.0], [4.34, -4.18, 15.0], [2.9, -8.36, 16.33], [2.9, -3.34, 16.33], [5.79, -10.03, 17.6], [4.34, -2.51, 17.6], [4.34, -9.2, 18.86], [4.34, -4.18, 18.86], [2.9, -8.36, 20.19], [2.9, -3.34, 20.19], [4.34, -9.2, 21.51], [4.34, -4.18, 21.51], [5.78, -10.04, 22.78], [2.9, -10.03, 22.78], [2.9, -8.35, 24.05], [2.89, -3.35, 24.04], [4.35, -9.19, 25.39], [4.34, -4.18, 25.35], [2.86, -8.38, 26.67], [2.93, -3.32, 26.61], [2.91, -9.99, 27.73], [4.39, -7.5, 7.65], [2.93, -6.67, 8.48], [2.88, -1.68, 8.55], [1.44, -5.86, 9.8], [0.01, -8.36, 9.87], [2.88, -6.7, 11.14], [1.46, -9.19, 11.18], [4.34, -7.53, 12.42], [1.46, -7.52, 12.41], [1.45, -5.85, 13.68], [1.45, -0.84, 13.68], [2.9, -6.69, 15.0], [1.45, -9.2, 15.0], [1.45, -5.85, 16.33], [1.45, -0.84, 16.33], [4.34, -7.52, 17.6], [1.45, -7.52, 17.6], [2.9, -6.69, 18.86], [1.45, -9.2, 18.86], [1.45, -5.85, 20.19], [1.45, -0.84, 20.19], [2.9, -6.69, 21.51], [1.45, -9.2, 21.51], [4.34, -7.53, 22.78], [1.46, -7.52, 22.78], [1.46, -5.84, 24.06], [1.44, -0.84, 24.04], [2.91, -6.67, 25.39], [2.89, -1.67, 25.34], [1.41, -5.87, 26.67], [0.03, -8.34, 26.61], [1.41, -7.56, 27.71], [2.94, -4.99, 7.65], [1.48, -4.16, 8.48], [-0.02, -6.7, 8.55], [-0.01, -3.35, 9.8], [7.25, -10.86, 9.87], [1.44, -4.19, 11.14], [0.02, -6.68, 11.18], [2.9, -5.02, 12.42], [0.01, -5.01, 12.41], [0.0, -3.34, 13.68], [7.24, -10.87, 13.68], [1.45, -4.18, 15.0], [0.0, -6.69, 15.0], [0.0, -3.34, 16.33], [7.24, -10.87, 16.33], [2.9, -5.02, 17.6], [0.0, -5.02, 17.6], [1.45, -4.18, 18.86], [0.0, -6.69, 18.86], [0.0, -3.34, 20.19], [7.24, -10.87, 20.19], [1.45, -4.18, 21.51], [0.0, -6.69, 21.51], [2.89, -5.02, 22.78], [0.01, -5.01, 22.78], [0.01, -3.34, 24.06], [7.23, -10.87, 24.03], [1.46, -4.17, 25.4], [-0.01, -6.69, 25.34], [-0.05, -3.36, 26.69], [7.27, -10.85, 26.61], [-0.04, -5.03, 27.73], [1.49, -2.49, 7.65], [0.03, -1.66, 8.48], [7.22, -9.21, 8.55], [7.23, -5.86, 9.8], [5.81, -8.36, 9.87], [-0.01, -1.68, 11.14], [7.26, -9.19, 11.18], [1.45, -2.51, 12.42], [7.25, -7.52, 12.41], [7.24, -5.85, 13.68], [5.79, -8.36, 13.68], [0.0, -1.67, 15.0], [7.24, -9.2, 15.0], [7.24, -5.85, 16.33], [5.79, -8.36, 16.33], [1.45, -2.51, 17.6], [7.24, -7.52, 17.6], [0.0, -1.67, 18.86], [7.24, -9.2, 18.86], [7.24, -5.85, 20.19], [5.79, -8.36, 20.19], [0.0, -1.67, 21.51], [7.24, -9.2, 21.51], [1.44, -2.51, 22.78], [7.25, -7.52, 22.78], [7.25, -5.85, 24.06], [5.78, -8.36, 24.03], [0.01, -1.66, 25.4], [7.23, -9.2, 25.34], [7.2, -5.87, 26.67], [5.82, -8.35, 26.61], [7.15, -7.57, 27.75], [-1.4, -7.5, 7.65], [5.82, -11.69, 8.48], [5.77, -6.7, 8.55], [5.78, -3.35, 9.8], [4.36, -5.85, 9.87], [7.23, -4.19, 11.14], [5.81, -6.68, 11.18], [0.0, -0.01, 12.42], [5.8, -5.01, 12.41], [5.79, -3.34, 13.68], [4.34, -5.85, 13.68], [5.79, -11.7, 15.0], [5.79, -6.69, 15.0], [5.79, -3.34, 16.33], [4.34, -5.85, 16.33], [0.0, 0.0, 17.6], [5.79, -5.02, 17.6], [5.79, -11.7, 18.86], [5.79, -6.69, 18.86], [5.79, -3.34, 20.19], [4.34, -5.85, 20.19], [5.79, -11.7, 21.51], [5.79, -6.69, 21.51], [8.68, -5.02, 22.78], [5.8, -5.01, 22.78], [4.35, -10.86, 24.06], [4.33, -5.85, 24.04], [5.8, -11.69, 25.39], [5.78, -6.68, 25.34], [5.76, -3.36, 26.68], [4.38, -5.83, 26.62], [5.84, -4.99, 27.78], [-1.22, -6.85, 42.86], [-0.15, -1.9, 42.12], [2.42, -2.18, 41.29], [-0.71, -7.52, 40.36], [0.5, -2.82, 39.53], [7.5, -5.63, 38.67], [1.46, -0.94, 37.81], [7.0, -11.3, 36.94], [8.22, -6.59, 36.07], [2.18, -1.88, 35.19], [-0.97, -7.23, 34.33], [0.23, -2.54, 33.44], [7.23, -5.33, 32.58], [-0.25, -8.18, 31.68], [2.4, -8.54, 30.83], [7.9, -6.16, 30.07], [3.12, -9.36, 42.86], [4.19, -4.41, 42.12], [6.76, -4.69, 41.29], [3.64, -10.03, 40.36], [4.84, -5.33, 39.53], [3.15, -3.12, 38.67], [5.8, -3.45, 37.81], [2.66, -8.79, 36.94], [3.87, -4.08, 36.07], [6.53, -4.39, 35.19], [3.38, -9.73, 34.33], [4.59, -5.05, 33.45], [2.89, -2.85, 32.58], [4.13, -10.69, 31.64], [6.79, -11.01, 30.81], [3.56, -3.77, 30.08], [1.68, -4.34, 42.86], [1.3, -6.92, 42.12], [3.87, -7.2, 41.29], [2.19, -5.02, 40.36], [1.95, -7.84, 39.53], [0.25, -5.63, 38.67], [2.9, -5.96, 37.81], [1.21, -3.77, 36.94], [0.98, -6.59, 36.07], [3.63, -6.9, 35.19], [1.94, -4.72, 34.34], [1.68, -7.56, 33.45], [-0.0, -5.35, 32.59], [2.68, -5.66, 31.71], [5.3, -6.04, 30.83], [0.73, -6.26, 30.13], [6.02, -6.85, 42.86], [5.64, -9.42, 42.12], [-0.48, -4.69, 41.29], [6.53, -7.52, 40.36], [6.29, -10.35, 39.53], [4.6, -8.13, 38.67], [7.25, -8.47, 37.81], [5.55, -6.28, 36.94], [5.32, -9.1, 36.07], [-0.72, -4.39, 35.19], [6.28, -7.22, 34.33], [6.03, -10.07, 33.44], [4.34, -7.87, 32.58], [7.0, -8.18, 31.64], [0.95, -3.51, 30.82], [4.98, -8.73, 30.02]], "largest_force_eV_per_A": 0.023}, "notes_on_the_results": {"warnings": ["Alone, the slab of LiNbO₂ has states deep in its gap, as a face that isn't fully reconstructed does. Its bare levels, the dipole and the work may therefore be far from a real surface's, and so may the line-up where the crystals hardly bond.", "The Fermi level has reached r²SCAN's own valence band, whose carriers hold it back, so the barriers are less sure. The edges are read just behind the relaxed atoms."]}, "run_times": ["structure search with the learned potential PET-MAD and D3 (224 atoms): 339 s on 16 vCPUs (AMD EPYC).", "r²SCAN+rVV10 potentials and edges of a bulk crystal in our DFT code (8 atoms): 8 s on 16 vCPUs (AMD EPYC).", "HSE06 band edges of a bulk crystal in our DFT code (8 atoms): 5 s on 16 vCPUs (AMD EPYC).", "r²SCAN+rVV10 relaxation of a slab in our DFT code, 4 runs (64 to 224 atoms): 37 to 406 s each on 16 vCPUs (Intel Xeon).", "r²SCAN+rVV10 single point of a slab in our DFT code, 2 runs (224 atoms): 307 to 346 s each on 60 vCPUs (Intel Xeon).", "r²SCAN+rVV10 relaxation of a slab in our DFT code (160 atoms): 194 s on 16 vCPUs (AMD EPYC).", "r²SCAN+rVV10 single point of a slab in our DFT code (160 atoms): 1,109 s on 16 vCPUs (Intel Xeon).", "r²SCAN+rVV10 single point of a slab in our DFT code, 2 runs (64 atoms): 78 to 89 s each on 16 vCPUs (Intel Xeon)."]}